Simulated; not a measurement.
{"material": "R-3m NiBr₂(0001) on P3₁21 Se(10-10)", "family": "junctions of semiconductors and insulators", "design": {"substrate": "Se", "film": "NiBr2", "fit": 1}, "method": "One abrupt interface between two stoichiometric slabs in vacuum, at 0 K, with the film strained to the substrate. Indices are on the axes of each space group's standard setting. Each crystal was relaxed beforehand in r²SCAN+rVV10 in VASP. The learned potential PET-MAD ranked its faces and endings, and with D3 chose the arrangement, and but for magnetic metals and some other magnets set the film's thinning and inner displacements and each slab's far face, which DFT holds as they are. r²SCAN+rVV10 in our DFT code (PAW, 480 eV, dipole correction) relaxed up to 6 Å on each side of the interface, and the same atoms of each slab alone, for up to three pairs of endings. The values are those of the pair with the highest work of separation less the cost of its two cuts, which is the potential's less what the bare slabs gain in DFT. Band edges are those of the unstrained bulk crystals in HSE06, plus any spin–orbit shift from r²SCAN in VASP, lined up by the atoms' potentials in each slab's middle, and followed to the interface along any field there.", "check_against_measurements": {"summary": "The valence offsets were compared with published measurements on 103 pairs, whatever face was measured, and the conduction offsets on 40, many of them derived from measured gaps. They were 0.91 and 0.93 eV off (root mean square). Half of the valence offsets were within 0.38 eV, but 19 missed by over 1 eV, and the worst by 3.9 eV. Sorted afterwards, those with a face that is said to be made neutral by a partly filled plane, or with a warning of a field, did no better than predicting no change, and those with a gap of over 6 eV were about 1.2 eV off. The work and the dipole are unchecked. About a fifth of the library was added after this comparison: most of its magnets, ordered alloys and semimetals, every crystal of over 24 atoms, and those with Pr, Nd or a noble gas.", "properties": {"valence offset": {"bar": "missed, with a mean error in a change of 0.92 eV, against a bar of 0.35 and 1.76 for predicting no change", "least_change_taken_as_resolved": "0.95 eV"}, "conduction offset": {"bar": "missed, with a mean error in a change of 0.70 eV, against a bar of 0.35 and 1.42 for predicting no change", "least_change_taken_as_resolved": "0.95 eV"}}}, "known_limit": "Our DFT code often warns that a k-mesh, which is shifted off Γ, lacks the crystal's symmetry. For 107 bulk crystals with that warning, the HSE06 gaps were within 0.1 eV of VASP's. Its effect on the slabs is untested.", "warnings": ["HSE06 can miss a magnet's gap by over 1 eV. It makes those of iron(III)'s and chromium(III)'s oxides too wide, and those of manganese(II)'s compounds too narrow.", "Nothing tests how far the two crystals would react in time, or whether this interface could be grown. Other faces, endings or oxygen contents can give very different values."], "substrate": {"formula": "Se", "space_group": "P3_121", "lattice_lengths_A": [4.312, 4.312, 5.031], "face": "(10-10)", "cells_in_the_ending": 1, "outer_planes_before_relaxing": "Se, Se at 0.9 Å, Se at 1.7 Å", "hse06_gap_eV": 1.57, "r2scan_rvv10_gap_without_spin_orbit_coupling_eV": 1.09, "spin_orbit_coupling_included": true, "bare_ionisation_energy_eV": 5.42, "bare_electron_affinity_eV": 3.84}, "film": {"formula": "NiBr2", "space_group": "R-3m", "lattice_lengths_A": [3.643, 3.643, 18.213], "face": "(0001)", "cells_in_the_ending": 1, "outer_planes_before_relaxing": "Br, Ni at 1.4 Å, Br at 2.8 Å", "on_the_relaxed_bare_face": "each element's outermost atom lies at a depth of 0.0 Å for Br and 1.4 Å for Ni", "note": "The lattice lengths are the unstrained crystal's, and the bare levels the strained film's.", "hse06_gap_eV": 3.28, "r2scan_rvv10_gap_without_spin_orbit_coupling_eV": 1.82, "spin_orbit_coupling_included": true, "bare_ionisation_energy_eV": 7.24, "bare_electron_affinity_eV": 3.96}, "fit": "7 cells of NiBr₂(0001) on 4 of Se(10-10), with [41-50] along [2-42-3], in 86.8 Å² and 135 atoms; the film is strained by +4.4% and +3.3% in the plane and −4.2% along its normal", "values": {"valence_offset_eV": -1.79, "conduction_offset_eV": -0.08, "work_of_separation_J_per_m2": 0.22, "shortest_distance_across_A": 3.55, "interface_dipole_eV": 0.03, "alignment": "between types I and II, as the two conduction edges are nearly level"}, "standard_errors": {}, "definitions": {"valence_offset_eV": "The film's valence edge less the substrate's.", "conduction_offset_eV": "The film's conduction edge less the substrate's.", "work_of_separation_J_per_m2": "The energy to part the interface into two relaxed slabs, with the film still strained.", "shortest_distance_across_A": "The shortest distance between an atom of the substrate and one of the film.", "interface_dipole_eV": "How far joining raises the film's levels against the substrate's, from where a common vacuum level puts them."}, "search": ["the learned potential PET-MAD, with D3's dispersion, relaxed 32 placings, and has a work of separation of 0.21 J/m² for this one", "Se ends, before relaxing and in one cell of its face, in Se, Se at 0.9 Å, Se at 1.7 Å", "NiBr₂ ends, before relaxing and in one cell of its face, in Br, Ni at 1.4 Å, Br at 2.8 Å", "the potential has no spin, and was given Mg in place of Ni", "in the search, magnetic NiBr₂ kept its bulk's structure throughout"], "other_endings": [], "bonding": "shortest distance across 3.55 Å (Br–Se, the film's atom first); contacts within 1.17 times their covalent radii and 0.7 Å of both atoms' shortest: none", "magnetism": ["bulk NiBr₂ is antiferromagnetic, with 1.5 µB on Ni, which came lowest from 4 collinear starts in VASP's r²SCAN before it was relaxed, by 5 meV for each magnetic atom; longer and non-collinear orders weren't tried, and the real crystal's may differ", "in our DFT code's spheres, which differ from VASP's, its magnetic atoms nearest the interface have 1.6 µB on Ni, against 1.6 µB on Ni at the bare face; inside the slab they have 1.6 µB on Ni", "NiBr₂'s cells are counted as magnetic ones, and its slab's moments needn't cancel", "NiBr₂'s spin–orbit shifts are for one arbitrary direction of its spins", "with spins started as in the bulk, the joined cell has 14.0 µB, and its parts 14.0"], "moments_of_the_structures_atoms_bohr_magnetons": [0.0, 0.0, 0.0, 0.0, 0.0, 0.0, 0.0, 0.0, 0.0, 0.0, 0.0, 0.0, 0.0, 0.0, 0.0, 0.0, 0.0, 0.0, 0.0, 0.0, -0.0, 0.0, 0.0, 0.0, 0.0, 0.0, 0.0, 0.0, 0.0, 0.0, 0.0, 0.0, 0.0, 0.0, 0.0, 0.0, 0.0, 0.0, -0.0, 0.0, 0.0, 0.0, 0.0, 0.0, 0.0, 0.0, 0.0, 0.0, 0.0, 0.0, 0.0, 0.0, 0.0, 0.0, 0.0, 0.0, 0.0, 0.0, 0.0, 0.0, 0.0, 0.0, 0.0, 0.0, 0.0, 0.0, 0.0, 0.0, 0.0, 0.0, 0.0, 0.0, 0.17, 1.55, 0.17, -0.17, -1.55, -0.17, 0.17, 1.55, 0.17, 0.17, 1.55, 0.17, -0.17, -1.55, -0.17, 0.17, 1.55, 0.17, 0.17, 1.55, 0.17, -0.17, -1.55, -0.17, 0.17, 1.55, 0.17, 0.17, 1.55, 0.17, -0.17, -1.55, -0.17, 0.17, 1.55, 0.17, 0.17, 1.55, 0.17, -0.17, -1.55, -0.17, 0.17, 1.55, 0.17, 0.17, 1.55, 0.17, -0.17, -1.55, -0.17, 0.17, 1.55, 0.17, 0.17, 1.55, 0.17, -0.17, -1.55, -0.17, 0.17, 1.55, 0.17], "structure": {"cell_A": [[8.624, 5.031, 0.0], [-8.624, 5.031, 0.0], [0.0, 0.0, 51.2]], "symbols": "Se Se Se Se Se Se Se Se Se Se Se Se Se Se Se Se Se Se Se Se Se Se Se Se Se Se Se Se Se Se Se Se Se Se Se Se Se Se Se Se Se Se Se Se Se Se Se Se Se Se Se Se Se Se Se Se Se Se Se Se Se Se Se Se Se Se Se Se Se Se Se Se Br Ni Br Br Ni Br Br Ni Br Br Ni Br Br Ni Br Br Ni Br Br Ni Br Br Ni Br Br Ni Br Br Ni Br Br Ni Br Br Ni Br Br Ni Br Br Ni Br Br Ni Br Br Ni Br Br Ni Br Br Ni Br Br Ni Br Br Ni Br Br Ni Br", "substrate_atoms": 72, "positions_from_the_learned_potential_A": [[-1.71, 4.93, 6.52], [-3.13, 6.63, 7.3], [-1.69, 8.29, 8.22], [-3.86, 5.02, 10.4], [-0.98, 6.71, 11.25], [4.8, 3.35, 12.1], [-1.66, 5.03, 14.13], [-3.14, 6.71, 14.98], [-1.66, 8.39, 15.83], [-3.82, 5.03, 17.87], [-0.98, 6.71, 18.72], [4.8, 3.35, 19.57], [-1.66, 5.03, 21.6], [-3.12, 6.71, 22.45], [-1.68, 8.4, 23.31], [-3.87, 5.11, 25.45], [-1.01, 6.79, 26.37], [4.67, 3.46, 27.14], [-6.02, 4.93, 6.52], [1.18, 1.6, 7.3], [2.62, 3.26, 8.22], [-8.17, 5.02, 10.4], [-5.29, 6.71, 11.25], [0.49, 3.35, 12.1], [-5.98, 5.03, 14.13], [1.17, 1.68, 14.98], [2.65, 3.35, 15.83], [-8.13, 5.03, 17.87], [-5.29, 6.71, 18.72], [0.49, 3.35, 19.57], [-5.98, 5.03, 21.6], [1.19, 1.69, 22.44], [2.63, 3.37, 23.31], [-8.19, 5.11, 25.4], [-5.33, 6.77, 26.35], [0.34, 3.43, 27.16], [2.6, 4.93, 6.52], [1.18, 6.63, 7.3], [2.62, 8.29, 8.22], [0.46, 5.02, 10.4], [3.33, 6.71, 11.25], [0.49, 8.39, 12.1], [2.65, 5.03, 14.13], [1.17, 6.71, 14.98], [2.65, 8.39, 15.83], [0.49, 5.03, 17.87], [3.33, 6.71, 18.72], [0.49, 8.39, 19.57], [2.65, 5.03, 21.6], [1.19, 6.71, 22.46], [2.63, 8.4, 23.31], [0.42, 5.1, 25.48], [3.29, 6.77, 26.34], [0.43, 8.51, 27.1], [6.91, 4.93, 6.52], [5.5, 6.63, 7.3], [-1.69, 3.26, 8.22], [4.77, 5.02, 10.4], [-0.98, 1.68, 11.25], [-3.82, 3.35, 12.1], [6.96, 5.03, 14.13], [5.49, 6.71, 14.98], [-1.66, 3.35, 15.83], [4.8, 5.03, 17.87], [-0.98, 1.68, 18.72], [-3.82, 3.35, 19.57], [6.96, 5.03, 21.6], [5.51, 6.71, 22.45], [-1.68, 3.37, 23.31], [4.73, 5.1, 25.43], [-1.04, 1.73, 26.31], [-3.91, 3.44, 27.12], [0.46, 9.36, 44.68], [-6.11, 3.61, 43.32], [0.88, 7.21, 41.96], [-6.11, 3.61, 38.86], [0.88, 7.21, 37.5], [0.46, 9.36, 36.14], [0.88, 7.21, 33.05], [0.46, 9.36, 31.69], [-6.11, 3.61, 30.33], [-4.46, 5.05, 44.68], [-2.41, 4.33, 43.32], [-4.05, 2.9, 41.96], [-2.41, 4.33, 38.86], [-4.05, 2.9, 37.5], [-4.46, 5.05, 36.14], [-4.05, 2.9, 33.05], [-4.46, 5.05, 31.69], [-2.41, 4.33, 30.33], [2.93, 6.49, 44.68], [4.98, 5.77, 43.32], [3.34, 4.33, 41.96], [4.98, 5.77, 38.86], [3.34, 4.33, 37.5], [2.93, 6.49, 36.14], [3.34, 4.33, 33.05], [2.93, 6.49, 31.69], [4.98, 5.77, 30.33], [-0.77, 5.77, 44.68], [1.29, 5.05, 43.32], [-0.36, 3.61, 41.96], [1.29, 5.05, 38.86], [-0.36, 3.61, 37.5], [-0.77, 5.77, 36.14], [-0.36, 3.61, 33.05], [-0.77, 5.77, 31.69], [1.29, 5.05, 30.33], [-2.0, 2.18, 44.68], [0.05, 1.46, 43.32], [7.04, 5.05, 41.96], [0.05, 1.46, 38.86], [7.04, 5.05, 37.5], [-2.0, 2.18, 36.14], [7.04, 5.05, 33.05], [-2.0, 2.18, 31.69], [0.05, 1.46, 30.33], [5.39, 3.61, 44.68], [-1.18, 7.93, 43.32], [-2.82, 6.49, 41.96], [-1.18, 7.93, 38.86], [-2.82, 6.49, 37.5], [5.39, 3.61, 36.14], [-2.82, 6.49, 33.05], [5.39, 3.61, 31.69], [-1.18, 7.93, 30.33], [1.7, 2.9, 44.68], [-4.87, 7.21, 43.32], [-6.52, 5.77, 41.96], [-4.87, 7.21, 38.86], [-6.52, 5.77, 37.5], [1.7, 2.9, 36.14], [-6.52, 5.77, 33.05], [1.7, 2.9, 31.69], [-4.87, 7.21, 30.33]], "relaxed_positions_A": [[-1.71, 4.93, 6.52], [-3.13, 6.63, 7.3], [-1.69, 8.29, 8.22], [-3.86, 5.02, 10.4], [-0.98, 6.71, 11.25], [4.8, 3.35, 12.1], [-1.66, 5.03, 14.13], [-3.14, 6.71, 14.98], [-1.66, 8.39, 15.83], [-3.82, 5.03, 17.87], [-0.98, 6.71, 18.72], [4.8, 3.35, 19.57], [-1.66, 5.03, 21.6], [-3.14, 6.71, 22.46], [-1.68, 8.4, 23.31], [-3.87, 5.1, 25.44], [-1.01, 6.79, 26.35], [4.69, 3.46, 27.15], [-6.02, 4.93, 6.52], [1.18, 1.6, 7.3], [2.62, 3.26, 8.22], [-8.17, 5.02, 10.4], [-5.29, 6.71, 11.25], [0.49, 3.35, 12.1], [-5.98, 5.03, 14.13], [1.17, 1.68, 14.98], [2.65, 3.35, 15.83], [-8.13, 5.03, 17.87], [-5.29, 6.71, 18.72], [0.49, 3.35, 19.57], [-5.98, 5.03, 21.6], [1.18, 1.68, 22.45], [2.63, 3.37, 23.31], [-8.19, 5.11, 25.4], [-5.34, 6.78, 26.32], [0.35, 3.43, 27.17], [2.6, 4.93, 6.52], [1.18, 6.63, 7.3], [2.62, 8.29, 8.22], [0.46, 5.02, 10.4], [3.33, 6.71, 11.25], [0.49, 8.39, 12.1], [2.65, 5.03, 14.13], [1.17, 6.71, 14.98], [2.65, 8.39, 15.83], [0.49, 5.03, 17.87], [3.33, 6.71, 18.72], [0.49, 8.39, 19.57], [2.65, 5.03, 21.6], [1.18, 6.71, 22.47], [2.63, 8.4, 23.32], [0.42, 5.09, 25.47], [3.28, 6.77, 26.32], [0.44, 8.5, 27.11], [6.91, 4.93, 6.52], [5.5, 6.63, 7.3], [-1.69, 3.26, 8.22], [4.77, 5.02, 10.4], [-0.98, 1.68, 11.25], [-3.82, 3.35, 12.1], [6.96, 5.03, 14.13], [5.49, 6.71, 14.98], [-1.66, 3.35, 15.83], [4.8, 5.03, 17.87], [-0.98, 1.68, 18.72], [-3.82, 3.35, 19.57], [6.96, 5.03, 21.6], [5.49, 6.71, 22.46], [-1.68, 3.37, 23.32], [4.73, 5.09, 25.43], [-1.05, 1.73, 26.29], [-3.9, 3.44, 27.13], [0.47, 9.36, 44.74], [-6.1, 3.61, 43.38], [0.88, 7.2, 42.02], [-6.1, 3.61, 38.92], [0.88, 7.2, 37.56], [0.47, 9.36, 36.2], [0.88, 7.21, 33.05], [0.46, 9.36, 31.68], [-6.11, 3.62, 30.32], [-4.46, 5.05, 44.74], [-2.41, 4.33, 43.38], [-4.05, 2.89, 42.02], [-2.41, 4.33, 38.92], [-4.05, 2.89, 37.56], [-4.46, 5.05, 36.2], [-4.05, 2.89, 33.05], [-4.46, 5.05, 31.69], [-2.4, 4.34, 30.32], [2.93, 6.48, 44.74], [4.99, 5.77, 43.38], [3.34, 4.33, 42.02], [4.99, 5.77, 38.92], [3.34, 4.33, 37.56], [2.93, 6.48, 36.2], [3.34, 4.33, 33.04], [2.93, 6.49, 31.68], [4.98, 5.77, 30.3], [-0.76, 5.77, 44.74], [1.29, 5.05, 43.38], [-0.35, 3.61, 42.02], [1.29, 5.05, 38.92], [-0.35, 3.61, 37.56], [-0.76, 5.77, 36.2], [-0.35, 3.61, 33.05], [-0.77, 5.77, 31.69], [1.29, 5.06, 30.31], [-2.0, 2.17, 44.74], [0.06, 1.45, 43.38], [7.04, 5.05, 42.02], [0.06, 1.45, 38.92], [7.04, 5.05, 37.56], [-2.0, 2.17, 36.2], [7.03, 5.06, 33.04], [-2.0, 2.18, 31.67], [0.06, 1.45, 30.3], [5.4, 3.61, 44.74], [-1.17, 7.92, 43.38], [-2.82, 6.48, 42.02], [-1.17, 7.92, 38.92], [-2.82, 6.48, 37.56], [5.4, 3.61, 36.2], [-2.82, 6.49, 33.06], [5.39, 3.61, 31.68], [-1.19, 7.92, 30.32], [1.7, 2.89, 44.74], [-4.87, 7.2, 43.38], [-6.51, 5.77, 42.02], [-4.87, 7.2, 38.92], [-6.51, 5.77, 37.56], [1.7, 2.89, 36.2], [-6.52, 5.77, 33.05], [1.69, 2.9, 31.68], [-4.87, 7.2, 30.32]], "largest_force_eV_per_A": 0.073}, "run_times": ["structure search with the learned potential PET-MAD and D3 (135 atoms): 128 s on 16 vCPUs (AMD EPYC).", "r²SCAN+rVV10 potentials and edges of a bulk crystal in our DFT code, 2 runs (3 to 6 atoms): 11 to 14 s each on 16 vCPUs (Intel Xeon).", "HSE06 band edges of a bulk crystal in our DFT code, 2 runs (3 to 6 atoms): 12 to 20 s each on 16 vCPUs (AMD EPYC, Intel Xeon).", "r²SCAN+rVV10 relaxation of a slab in our DFT code, 3 runs (63 to 135 atoms): 77 to 718 s each on 16 vCPUs (Intel Xeon).", "r²SCAN+rVV10 single point of a slab in our DFT code (135 atoms): 490 s on 60 vCPUs (Intel Xeon).", "r²SCAN+rVV10 single point of a slab in our DFT code, 2 runs (63 to 72 atoms): 43 to 198 s each on 16 vCPUs (AMD EPYC, Intel Xeon)."]}